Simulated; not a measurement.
{"formula": "AgScSi2O6", "space_group": "C2/c", "property": "band gap", "method": {"name": "HSE06, without phonons or spin–orbit coupling, but for the values that name the coupling", "program": "dft"}, "notes": ["Coordinates of k are in the reciprocal axes of the conventional cell."], "structure": {"cell": {"a": 9.918, "b": 9.191, "c": 5.36, "beta": 106.77}, "sites": [["Ag", "4e", 0, 0.2037, 0.25], ["Sc", "4e", 0, 0.6081, 0.25], ["Si", "8f", 0.2095, 0.0848, 0.7636], ["O", "8f", 0.1195, 0.4293, 0.1404], ["O", "8f", 0.1447, 0.2454, 0.7072], ["O", "8f", 0.1505, 0.0075, 0.989]], "relaxed_in": "r²SCAN", "starting_structure": "a guess, made by putting other elements into another crystal's structure, and relaxing or resizing it with learned potentials"}, "values": {"band_gap_eV": 4.74, "gap_type": "indirect", "valence_top_at": "zone-boundary point k = (1, 0, 0)", "conduction_bottom_at": "Γ", "least_direct_gap_eV": 4.83, "least_direct_gap_at": "Γ", "band_gap_with_spin_orbit_eV": 4.69}, "ground_state": {"method": "r²SCAN", "program": "dft", "energy_above_hull_meV_per_atom": 6, "band_gap_eV": 3.49, "magnetic_order": "none"}, "notes_on_the_results": {"notes": ["The gap with spin–orbit coupling is HSE06's, less the 0.05 eV that the coupling takes from the gap in r²SCAN on this structure."], "on_the_method": {"known_error": "In our tests on crystals other than halides to which it gave 4 to 6 eV, HSE06 missed 14 measured band gaps by 0.4 eV on average, nearly always too narrow, and 28 edges of absorption by as much, either way."}}, "run_times": {"this_property": ["HSE06 single point with band energies (20 atoms, 24 k-points, bands at 3 k-points): 17 s on 16 vCPUs (AMD EPYC).", "r²SCAN+SOC single point with band energies (20 atoms, 45 k-points, with a search for the band edges over many further k-points): 14 s on 16 vCPUs (AMD EPYC).", "Together these used 8.3 vCPU-minutes.", "Of these, the runs added for a study of the band edges with spin–orbit coupling (methods run: r²SCAN+SOC) used 3.7 vCPU-minutes.", "A calculation may also rest on runs that weren't added for it."]}}